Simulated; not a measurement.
{"formula": "Sr6RhRu2O12", "space_group": "C2/m", "property": "Bader charges", "method": {"name": "r²SCAN, with Bader's analysis of the density", "program": "our DFT code", "known_error": "In our tests on over 100 crystals, our DFT code's and VASP's mean charges of an element differed by 0.01 e in the median, and by about 0.3 e at most, in perchlorates, where our DFT code's match a calculation with all the electrons."}, "notes": ["Sites are numbered by element in the order of the structure's list, and are given only where an element's atoms differ by 0.05 e or more.", "A Bader charge is not an oxidation state: in a salt it's usually smaller, and in an alloy it also counts how the atoms share the space.", "Our own script averages the atoms' charges, and gives any maximum of the density on a bond between two like atoms of a non-metal or metalloid to those atoms.", "Electrons between the atoms, as in an electride, count as an atom's unless the density has a maximum there.", "The remaining notes are on the crystal's structure and ground state.", "Without a U, r²SCAN can turn an insulating oxide or halide with moments into a metal.", "r²SCAN can give a metal moments that are too large, or that the real one lacks, and can choose the wrong order."], "caution": "The crystal's structure or ground state is in some doubt; see the notes after the results.", "values": {"mean_charges_e": {"Sr": 1.6, "Rh": 1.46, "Ru": 1.93, "O": -1.24}, "charges_of_unlike_sites_e": {"O1": -1.15, "O2": -1.33, "O3": -1.33, "O4": -1.32, "O5": -1.16}, "mean_basin_volumes_Å3": {"Sr": 16.3, "Rh": 10.8, "Ru": 9.9, "O": 13.3}}, "structure": {"cell": {"a": 16.519, "b": 5.503, "c": 6.906, "beta": 113.48}, "sites": [["Sr", "4i", 0.1151, 0, 0.7073], ["Sr", "4i", 0.2125, 0, 0.2932], ["Sr", "4i", 0.4518, 0, 0.7104], ["Rh", "2a", 0, 0, 0], ["Ru", "4i", 0.3326, 0, 1.0002], ["O", "4e", 0.25, 0.25, 0], ["O", "4i", 0.0541, 0, 0.3272], ["O", "4i", 0.2789, 0, 0.6783], ["O", "4i", 0.3869, 0, 0.3215], ["O", "8j", 0.0857, 0.2531, 0.0029]], "relaxed_in": "r²SCAN", "starting_structure": "a guess, made by putting other elements into another crystal's structure, and relaxing or resizing it with learned potentials"}, "ground_state": {"method": "r²SCAN", "program": "our DFT code", "energy_above_hull_meV_per_atom": 0, "magnetic_order": "antiferromagnetic"}, "notes_on_the_results": {"notes": ["The remaining notes are on the crystal's structure and ground state.", "In its magnetic order, a distortion strains the crystal by up to 0.8% and shifts atoms by up to 0.04 Å, which is averaged out in the structure that is given.", "The ground state leaves out spin–orbit coupling, which is strong on Ru, and can change or remove the moments, and with them the order and any gap."]}, "run_times": {"this_property": ["Our DFT code, r²SCAN single point with Bader charges (42 atoms, 180 k-points, spin-polarised): 4.5 min on 16 vCPUs (AMD EPYC)."]}}